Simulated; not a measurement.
{"property": "nucleation of a metal on a surface: a small cluster, flat against heaped", "metal": "Re", "atoms": 4, "substrate": "bare θ-TaN(0001), ending in Ta", "series": ["Re clusters on bare θ-TaN(0001), ending in Ta, by the number of atoms", "Clusters of 4 atoms on bare θ-TaN(0001), ending in Ta, by the metal", "Clusters of 4 Re atoms, by the substrate"], "slab": "The slab was cut from the bulk crystal, with 7 atomic layers, and Ta outermost on both sides. The lowest 3 are held at the bulk's places. Its cell has 84 atoms. θ-TaN has the structure of WC, and isn't the usual hexagonal phase, ε. Barrier films are mostly cubic or amorphous.", "method": "Plane-wave PAW DFT, with a dipole correction, a 3×3 k-mesh and 0.15 eV of Gaussian smearing, from which the energies are extrapolated to none. PBEsol (cutoff 510 eV) chose the structures. r²SCAN+rVV10 (510 eV) and RPBE (510 eV) relaxed those again wherever they give a value, with no wider search. All are on r²SCAN+rVV10's lattice. In the DFT code each final energy had a search for lower electronic states with collinear spins, which doesn't try every magnetic order. There is no spin–orbit, zero-point or thermal term, and no vibrations were calculated. The free atom is in each method's lowest state, which needn't be the real atom's.", "search": "The learned potentials PET-MAD-S v1.6.0 and PET-OMat-S v1.0.0 (with D3) and a third one relaxed 450 random, grown and altered starts, and any that split or came within 4.3 Å of its periodic image was dropped. PBEsol at 450 eV on a 2×2 k-mesh shifted off Γ began to relax 17 of their low structures, and went on with 4, of which 3 had the full settings. A potential also chose some of the relaxations' steps, but every structure here ends on DFT's own forces (at most 0.06 eV/Å, or 0.08 in the other relaxed methods).", "definitions": "A cluster is heaped if an atom sits on top of others, or stands over 1.2 Å above one and clearly further from the slab, so an upright one counts. Any other is called flat, and can be tilted, puckered or even three-dimensional. Either may be a saddle. One under which a bond of the slab has parted counts apart, as reacted. Reactions, alloying and defects weren't searched for. But for their difference, the energies are of the lower of flat and heaped, and a positive binding is a gain.", "known_errors": "This method missed our own marks against measurements. In r²SCAN+rVV10, dimers' binding on metals had a median error of 47% (0.09 eV; always guessing the measured median gives 34%), too strong in 6 of 14, with the right sign in 10 of 11 changes over 0.1 eV. Lone atoms' binding, nearly all on metals, had a median error of 26% (0.53 eV; always guessing the measured median gives 15%), too strong in 21 of 26, with the right sign in 48 of 62 changes over 0.1 eV. Whether the flat cluster of six is the lower gave the observed wetting in 50 of 59 pairs, and wrongly said 'wets' in 9 and 'does not wet' in 0, while guessing that metals alone are wetted gets 50. No nitride, silica or passivated face was among these. A search of twice the effort from another seed, on 25 random pairs of this sort, ended over 0.1 eV lower for 8 of 129 structures and as much higher for 1 (by at most 1.2 eV, or 11% of that one's binding against free atoms). It found 6 forms that the first hadn't, and missed 3. With a denser mesh (and a metal one layer thicker) or a wider sheet, the binding per atom of 12 clusters of four against free atoms moved by at most 0.09 eV (2%). Heaped less flat moved by at most 0.11 eV (10% of its mean size), but for one case whose new search missed the lowest heap, by 2.0 eV.", "doubts": ["Some of these results are doubtful; see the notes after them."], "energies_eV": {"heaped less flat, for the whole cluster (positive if flat is lower)": {"PBEsol": 2.37, "r²SCAN+rVV10": 2.37, "RPBE": 2.09}, "binding per atom, against lone adatoms": {"PBEsol": 0.24, "r²SCAN+rVV10": 0.18, "RPBE": 0.07}, "binding of the last atom, against a lone adatom": {"PBEsol": 0.73, "r²SCAN+rVV10": 0.54, "RPBE": 0.36}, "energy per atom over the bulk metal": {"PBEsol": 0.92, "r²SCAN+rVV10": 0.84, "RPBE": 0.72}, "binding per atom, against free atoms": {"PBEsol": 7.87, "r²SCAN+rVV10": 7.12, "RPBE": 6.32}, "binding against two clusters, of 2 and 2 atoms": {"PBEsol": 1.1, "r²SCAN+rVV10": 0.88, "RPBE": 0.67}}, "agreement_on_the_sign": {"heaped less flat, for the whole cluster (positive if flat is lower)": "all 3 methods agree", "binding per atom, against lone adatoms": "all 3 methods agree"}, "structures_in_PBEsol": {"surface_cell_ang": [[10.15, 0.0], [-5.07, 8.79]], "flat": {"shape": "planar", "raised_atoms": 0, "distances_between_neighbours_ang": [2.45, 2.45, 2.47, 2.47, 3.28], "each_atom's_nearest_in_the_slab_ang": ["Ta 2.49, Ta 2.62", "Ta 2.49, Ta 2.62", "Ta 2.62, Ta 2.62, Ta 2.90", "Ta 2.61, Ta 2.61, Ta 2.72"], "heights_over_the_clean_slab's_highest_atom_but_H_ang": [2.01, 2.01, 2.12, 2.07], "largest_move_of_a_slab_atom_but_H_ang": 0.1, "bader_charge_e": -2.04, "atoms'_Hirshfeld_moments_muB": [0.0, 0.0, 0.0, 0.0], "moment_of_the_cell_muB": 0.0, "work_function_eV": 4.14, "binding_within_the_cluster_lifted_off_and_frozen_eV": 13.31, "binding_of_that_frozen_cluster_to_the_slab_eV": 18.16, "distance_to_its_periodic_image_ang": 6.5, "atoms_from_its_middle_ang": ["Re 1.42 0.83 -0.04", "Re -1.42 -0.81 -0.04", "Re -0.91 1.58 0.07", "Re 0.92 -1.59 0.02"], "nearest_slab_atoms_ang": ["Ta -2.58 -1.55 -2.12", "Ta 2.63 1.46 -2.12", "Ta -0.01 -2.96 -2.00", "Ta 2.57 -1.47 -2.00", "Ta 0.06 -0.10 -2.09", "Ta -2.51 1.38 -2.00", "Ta 0.07 2.86 -2.00"]}, "heaped": {"shape": "three-dimensional", "raised_atoms": 1, "distances_between_neighbours_ang": [2.37, 2.37, 2.37, 2.92, 2.92, 2.92], "each_atom's_nearest_in_the_slab_ang": ["Ta 2.57, Ta 2.57, Ta 2.67", "Ta 2.57, Ta 2.57, Ta 2.67", "Ta 3.97", "Ta 2.57, Ta 2.57, Ta 2.67"], "heights_over_the_clean_slab's_highest_atom_but_H_ang": [1.98, 1.98, 3.64, 1.98], "largest_move_of_a_slab_atom_but_H_ang": 0.08, "bader_charge_e": -1.61, "atoms'_Hirshfeld_moments_muB": [0.0, 0.0, 0.0, 0.0], "moment_of_the_cell_muB": 0.0, "work_function_eV": 4.22, "binding_within_the_cluster_lifted_off_and_frozen_eV": 12.32, "binding_of_that_frozen_cluster_to_the_slab_eV": 16.78, "distance_to_its_periodic_image_ang": 7.8, "atoms_from_its_middle_ang": ["Re 1.69 0.00 -0.42", "Re -0.84 1.46 -0.42", "Re 0.00 0.00 1.25", "Re -0.84 -1.46 -0.42"], "nearest_slab_atoms_ang": ["Ta 0.85 1.46 -2.35", "Ta -1.69 0.00 -2.35", "Ta 0.85 -1.46 -2.35", "Ta -1.73 3.00 -2.41", "Ta 3.46 0.00 -2.41", "Ta -1.73 -3.00 -2.41"]}}, "lone_adatom": {"binding_against_the_free_atom_eV": {"PBEsol": 7.62, "r²SCAN+rVV10": 6.94, "RPBE": 6.25}, "in_PBEsol": {"each_atom's_nearest_in_the_slab_ang": ["Ta 2.50, Ta 2.50, Ta 2.50"], "heights_over_the_clean_slab's_highest_atom_but_H_ang": [1.85], "largest_move_of_a_slab_atom_but_H_ang": 0.03, "bader_charge_e": -0.76, "atoms'_Hirshfeld_moments_muB": [0.0], "moment_of_the_cell_muB": 0.0, "work_function_eV": 4.68}}, "free_atom's_unpaired_electrons": {"PBEsol": 5.0, "r²SCAN+rVV10": 5.0, "RPBE": 5.0}, "bulk_metal_cohesive_energy_eV": {"PBEsol": 8.79, "r²SCAN+rVV10": 7.96, "RPBE": 7.05}, "clean_slab_in_PBEsol": {"work_function_eV": 5.13}, "other_runs": "Those of the lone adatom, the clean slab and the other references are in this pair's record of two atoms, and each smaller cluster's in its own.", "notes_on_the_results": {"doubts": ["The program questioned the state or energy of the clean slab in r²SCAN+rVV10 (lower_energy_magnetic_state, unconfirmed_state).", "The clean slab is magnetic in r²SCAN+rVV10, which may be an artefact, and the energies there include whatever of that magnetism the metal quenches."]}, "run_times": ["relaxations with a learned potential, and not DFT, 5 runs (88 atoms): 1 to 20 s each on one shared H100.", "search for a cluster's structures on the learned potential PET-MAD-S v1.6.0 (88 atoms): 491 s on 8 vCPUs (AMD EPYC).", "search for a cluster's structures on the learned potential PET-OMat-S v1.0.0 (88 atoms): 516 s on 8 vCPUs (AMD EPYC).", "PBEsol points of a first look at a cluster, in the DFT code, 8 runs (88 atoms): 220 to 455 s each on 8 vCPUs (AMD EPYC, AMD EPYC 9755, Intel Xeon).", "PBEsol points of a first look at a cluster (first steps chosen on PET-OMat-S v1.0.0, corrected to them), in the DFT code, 3 runs (88 atoms): 294 to 514 s each on 8 vCPUs (AMD EPYC 9755, Intel Xeon).", "PBEsol points of a first look at a cluster (first steps chosen on PET-MAD-S v1.6.0, corrected to them), in the DFT code, 6 runs (88 atoms): 216 to 391 s each on 8 vCPUs (AMD EPYC, AMD EPYC 9755).", "PBEsol points that relax a cluster (first steps chosen on PET-MAD-S v1.6.0, corrected to them), in the DFT code (88 atoms): 481 s on 8 vCPUs (Intel Xeon).", "PBEsol points that relax a cluster, with the search for lower states (first steps chosen on PET-MAD-S v1.6.0, corrected to them), in the DFT code (88 atoms): 816 s on 16 vCPUs (Intel Xeon).", "PBEsol points that relax a cluster, with the search for lower states, in the DFT code, 2 runs (88 atoms): 843 s each on 16 vCPUs (AMD EPYC, Intel Xeon).", "r²SCAN+rVV10 points that relax a cluster, with the search for lower states (first steps chosen on PET-MAD-S v1.6.0, corrected to them), in the DFT code (88 atoms): 3,303 s on 16 vCPUs (AMD EPYC).", "RPBE points that relax a cluster, with the search for lower states (first steps chosen on PET-MAD-S v1.6.0, corrected to them), in the DFT code (88 atoms): 933 s on 16 vCPUs (AMD EPYC).", "PBEsol single points of a cluster lifted off its slab, with the search for lower states, in the DFT code, 2 runs (4 atoms): 150 to 233 s each on 8 vCPUs (Intel Xeon).", "r²SCAN+rVV10 points that relax a cluster, with the search for lower states, in the DFT code (88 atoms): 2,867 s on 16 vCPUs (AMD EPYC).", "RPBE points that relax a cluster, with the search for lower states, in the DFT code (88 atoms): 1,950 s on 16 vCPUs (AMD EPYC)."]}